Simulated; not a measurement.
{"material": "R-3m Sb₂Te₃(0001) on Pnma YScO₃(110)", "family": "junctions of semiconductors and insulators", "design": {"substrate": "YScO3", "film": "Sb2Te3", "fit": 1}, "method": "One abrupt interface between two stoichiometric slabs in vacuum, at 0 K, with the film strained to the substrate. Indices are on the axes of each space group's standard setting. Each crystal was relaxed beforehand in r²SCAN+rVV10 in VASP. The learned potential PET-MAD ranked its faces and endings, and with D3 chose the arrangement, and but for magnetic metals and some other magnets set the film's thinning and inner displacements and each slab's far face, which DFT holds as they are. r²SCAN+rVV10 in our DFT code (PAW, 480 eV, dipole correction) relaxed up to 6 Å on each side of the interface, and the same atoms of each slab alone, for up to three pairs of endings. The values are those of the pair with the highest work of separation less the cost of its two cuts, which is the potential's less what the bare slabs gain in DFT. Band edges are those of the unstrained bulk crystals in HSE06, plus any spin–orbit shift, lined up by the atoms' potentials in each slab's middle, and followed to the interface along any field there. The spin–orbit shifts of Sb₂Te₃ are HSE06's own, on that build. They're how far the whole zone's edges move, against the mean potential, when the coupling is turned on. The spin–orbit shifts of YScO₃ are from r²SCAN in VASP.", "check_against_measurements": {"summary": "The valence offsets were compared with published measurements on 103 pairs, whatever face was measured, and the conduction offsets on 40, many of them derived from measured gaps. They were 0.91 and 0.93 eV off (root mean square). Half of the valence offsets were within 0.38 eV, but 19 missed by over 1 eV, and the worst by 3.9 eV. Sorted afterwards, those with a face that is said to be made neutral by a partly filled plane, or with a warning of a field, did no better than predicting no change, and those with a gap of over 6 eV were about 1.2 eV off. The work and the dipole are unchecked. About a fifth of the library was added after this comparison: most of its magnets, ordered alloys and semimetals, every crystal of over 24 atoms, and those with Pr, Nd or a noble gas.", "properties": {"valence offset": {"bar": "missed, with a mean error in a change of 0.92 eV, against a bar of 0.35 and 1.76 for predicting no change", "least_change_taken_as_resolved": "0.95 eV"}, "conduction offset": {"bar": "missed, with a mean error in a change of 0.70 eV, against a bar of 0.35 and 1.42 for predicting no change", "least_change_taken_as_resolved": "0.95 eV"}}}, "known_limit": "Our DFT code often warns that a k-mesh, which is shifted off Γ, lacks the crystal's symmetry. For 107 bulk crystals with that warning, the HSE06 gaps were within 0.1 eV of VASP's. Its effect on the slabs is untested.", "warnings": ["Nothing tests how far the two crystals would react in time, or whether this interface could be grown. Other faces, endings or oxygen contents can give very different values."], "caution": "Some of these results are doubtful; see the notes after them.", "substrate": {"formula": "YScO3", "space_group": "Pnma", "lattice_lengths_A": [5.715, 7.888, 5.417], "face": "(110)", "cells_in_the_ending": 1, "outer_planes_before_relaxing": "Y, O₂ at 0.5 Å, O at 0.9 Å, Sc₂ at 1.5 Å (the cut goes through a plane of YO₃, and leaves it partly filled, with O₂)", "on_the_relaxed_bare_face": "each element's outermost atom lies at a depth of 0.0 Å for Y, 0.1 Å for O and 1.2 Å for Sc", "hse06_gap_eV": 6.29, "r2scan_rvv10_gap_without_spin_orbit_coupling_eV": 5.03, "spin_orbit_coupling_included": true, "bare_ionisation_energy_eV": 5.86, "bare_electron_affinity_eV": -0.43}, "film": {"formula": "Sb2Te3", "space_group": "R-3m", "lattice_lengths_A": [4.282, 4.282, 31.137], "face": "(0001)", "cells_in_the_ending": 1, "outer_planes_before_relaxing": "Te, Sb at 1.7 Å", "on_the_relaxed_bare_face": "each element's outermost atom lies at a depth of 0.0 Å for Te and 1.7 Å for Sb", "note": "The lattice lengths are the unstrained crystal's, and the bare levels the strained film's.", "hse06_gap_eV": null, "r2scan_rvv10_gap_without_spin_orbit_coupling_eV": 0.32, "spin_orbit_coupling_included": true, "bare_ionisation_energy_eV": null, "bare_electron_affinity_eV": null}, "fit": "7 cells of Sb₂Te₃(0001) on 2 of YScO₃(110), with [5-4-10] along [001], in 105.5 Å² and 265 atoms; the film is strained by −0.7% and −4.4% in the plane and +2.7% along its normal", "values": {"valence_offset_eV": null, "conduction_offset_eV": null, "work_of_separation_J_per_m2": 0.35, "shortest_distance_across_A": 3.09, "interface_dipole_eV": 0.41, "alignment": null}, "standard_errors": {}, "definitions": {"valence_offset_eV": "The film's valence edge less the substrate's.", "conduction_offset_eV": "The film's conduction edge less the substrate's.", "work_of_separation_J_per_m2": "The energy to part the interface into two relaxed slabs, with the film still strained.", "shortest_distance_across_A": "The shortest distance between an atom of the substrate and one of the film.", "interface_dipole_eV": "How far joining raises the film's levels against the substrate's, from where a common vacuum level puts them."}, "search": ["the learned potential PET-MAD, with D3's dispersion, relaxed 64 placings of 2 pairs of endings, and has a work of separation of 0.46 J/m² for this one", "YScO₃ ends, before relaxing and in one cell of its face, in Y, O₂ at 0.5 Å, O at 0.9 Å, Sc₂ at 1.5 Å (the cut goes through a plane of YO₃, and leaves it partly filled, with O₂)", "Sb₂Te₃ ends, before relaxing and in one cell of its face, in Te, Sb at 1.7 Å"], "other_endings": null, "bonding": "shortest distance across 3.09 Å (Te–Y, the film's atom first); contacts within 1.17 times their covalent radii and 0.7 Å of both atoms' shortest: Te–Y 2.8 per nm² at 3.09–3.45 Å", "structure": {"cell_A": [[-10.834, 0.0, 0.0], [-5.417, -9.741, 0.0], [0.0, 0.0, 64.0]], "symbols": "Y O O O Sc Sc O Y O O O O Y O Sc Sc O Y O O O O Y O Sc Sc O Y O O O O Y O Sc Sc O Y O O O O Y O Sc Sc O Y O O O O Y O Sc Sc O Y O O O O Y O Sc Sc O Y O O O O Y O Sc Sc O O O Y Y O O O Sc Sc O Y O O O O Y O Sc Sc O Y O O O O Y O Sc Sc O Y O O O O Y O Sc Sc O Y O O O O Y O Sc Sc O Y O O O O Y O Sc Sc O Y O O O O Y O Sc Sc O Y O O O O Y O Sc Sc O O O Y Te Sb Te Sb Te Te Sb Te Sb Te Te Sb Te Sb Te Te Sb Te Sb Te Te Sb Te Sb Te Te Sb Te Sb Te Te Sb Te Sb Te Te Sb Te Sb Te Te Sb Te Sb Te Te Sb Te Sb Te Te Sb Te Sb Te Te Sb Te Sb Te Te Sb Te Sb Te Te Sb Te Sb Te Te Sb Te Sb Te Te Sb Te Sb Te Te Sb Te Sb Te Te Sb Te Sb Te Te Sb Te Sb Te Te Sb Te Sb Te Te Sb Te Sb Te", "substrate_atoms": 160, "positions_from_the_learned_potential_A": [[-10.9, -9.23, 7.13], [-9.96, -1.46, 7.22], [-7.56, -9.45, 7.3], [-6.14, -7.11, 7.63], [-7.95, -7.65, 8.3], [-10.74, -2.87, 8.33], [-9.74, -8.82, 8.89], [-8.34, -0.96, 9.0], [-8.78, -5.99, 9.08], [-6.26, -4.33, 9.41], [-9.17, -3.02, 9.46], [-6.17, -1.46, 9.52], [-5.42, -6.39, 9.61], [-7.1, -8.38, 9.95], [-10.83, -9.44, 10.6], [-8.07, -4.56, 10.38], [-9.19, -0.77, 11.1], [-10.72, -2.82, 11.39], [-10.14, -7.66, 11.43], [-7.08, -6.0, 11.6], [-9.73, -4.8, 11.71], [-7.42, -3.14, 11.91], [-8.02, -8.0, 11.98], [-6.47, -0.26, 12.25], [-8.13, -1.36, 12.8], [-10.83, -6.23, 12.8], [-9.81, -2.44, 13.38], [-8.23, -4.42, 13.67], [-8.83, -9.31, 13.7], [-6.44, -7.69, 13.91], [-9.15, -6.45, 14.01], [-6.12, -4.82, 14.23], [-5.52, -9.72, 14.26], [-7.1, -1.96, 14.54], [-10.83, -3.04, 15.12], [-8.13, -7.91, 15.12], [-9.15, -4.11, 15.7], [-10.73, -6.1, 15.98], [-10.13, -1.25, 16.01], [-7.1, -9.37, 16.23], [-9.81, -8.12, 16.32], [-7.42, -6.5, 16.54], [-8.02, -1.65, 16.57], [-6.44, -3.63, 16.85], [-8.13, -4.71, 17.43], [-10.83, -9.58, 17.43], [-9.81, -5.79, 18.01], [-8.23, -7.77, 18.29], [-8.83, -2.92, 18.33], [-6.44, -1.3, 18.54], [-9.15, -0.06, 18.64], [-6.12, -8.18, 18.85], [-5.52, -3.33, 18.88], [-7.1, -5.31, 19.17], [-10.83, -6.39, 19.75], [-8.13, -1.52, 19.75], [-9.18, -7.48, 20.3], [-10.73, -9.48, 20.59], [-10.13, -4.62, 20.64], [-7.02, -2.95, 20.83], [-9.79, -1.76, 20.93], [-7.44, -0.08, 21.11], [-8.01, -4.92, 21.19], [-6.49, -6.95, 21.44], [-8.12, -8.05, 21.95], [-10.77, -3.19, 22.17], [-9.8, -9.1, 22.6], [-8.11, -1.36, 22.92], [-8.86, -6.29, 23.06], [-6.45, -4.72, 23.09], [-8.95, -3.44, 23.11], [-6.06, -1.75, 23.45], [-5.61, -6.8, 23.55], [-6.99, -8.69, 23.62], [-5.26, -0.09, 24.28], [-8.0, -4.86, 24.25], [-8.83, -0.69, 24.88], [-10.29, -8.0, 25.22], [-7.16, -6.3, 25.28], [-8.21, -8.23, 25.35], [-5.48, -9.23, 7.13], [-4.55, -1.46, 7.22], [-12.98, -9.45, 7.3], [-11.56, -7.11, 7.63], [-13.37, -7.65, 8.3], [-5.33, -2.87, 8.33], [-15.15, -8.82, 8.89], [-2.92, -0.96, 9.0], [-3.36, -5.99, 9.08], [-11.68, -4.33, 9.41], [-3.75, -3.02, 9.46], [-11.59, -1.46, 9.52], [-10.84, -6.39, 9.61], [-12.51, -8.38, 9.95], [-5.42, -9.44, 10.6], [-2.65, -4.56, 10.38], [-3.77, -0.77, 11.1], [-5.3, -2.82, 11.39], [-4.73, -7.66, 11.43], [-12.5, -6.0, 11.6], [-4.32, -4.8, 11.71], [-2.0, -3.14, 11.91], [-13.44, -8.0, 11.98], [-1.05, -0.26, 12.25], [-2.71, -1.36, 12.8], [-5.42, -6.23, 12.8], [-4.39, -2.44, 13.38], [-2.81, -4.42, 13.67], [-14.24, -9.31, 13.7], [-11.86, -7.69, 13.91], [-3.73, -6.45, 14.01], [-11.54, -4.82, 14.23], [-10.94, -9.72, 14.26], [-1.68, -1.96, 14.54], [-5.42, -3.04, 15.12], [-13.54, -7.91, 15.12], [-3.73, -4.11, 15.7], [-5.31, -6.1, 15.98], [-4.71, -1.25, 16.01], [-12.52, -9.37, 16.23], [-15.23, -8.12, 16.32], [-12.84, -6.5, 16.54], [-2.61, -1.65, 16.57], [-11.86, -3.63, 16.85], [-2.71, -4.71, 17.43], [-5.42, -9.58, 17.43], [-4.39, -5.79, 18.01], [-13.64, -7.77, 18.29], [-3.41, -2.92, 18.33], [-1.03, -1.3, 18.54], [-3.73, -0.06, 18.64], [-11.54, -8.18, 18.85], [-10.94, -3.33, 18.88], [-12.52, -5.31, 19.17], [-5.42, -6.39, 19.75], [-2.71, -1.52, 19.75], [-14.6, -7.49, 20.3], [-5.31, -9.5, 20.58], [-4.71, -4.6, 20.63], [-12.43, -2.95, 20.82], [-4.37, -1.74, 20.93], [-2.02, -0.08, 21.11], [-13.43, -4.92, 21.18], [-11.9, -6.98, 21.44], [-13.55, -8.05, 21.97], [-5.34, -3.19, 22.17], [-15.21, -9.14, 22.58], [-2.7, -1.35, 22.94], [-14.3, -6.25, 22.99], [-11.88, -4.72, 23.09], [-3.54, -3.41, 23.13], [-11.48, -1.76, 23.46], [-11.05, -6.79, 23.54], [-12.45, -8.69, 23.65], [-10.64, -0.1, 24.27], [-13.46, -4.88, 24.24], [-3.44, -0.63, 24.89], [-4.77, -8.05, 25.19], [-12.66, -6.33, 25.28], [-13.54, -8.35, 25.51], [-12.53, -7.29, 56.87], [-10.18, -7.77, 55.13], [-10.92, -5.48, 53.1], [-8.56, -5.96, 51.09], [-10.09, -7.83, 49.34], [-10.93, -5.47, 46.23], [-12.46, -7.33, 44.48], [-10.12, -7.81, 42.45], [-10.88, -5.5, 40.42], [-8.55, -5.97, 38.68], [-10.16, -7.79, 35.57], [-10.91, -5.48, 33.82], [-12.45, -7.35, 31.8], [-10.13, -7.82, 29.79], [-10.76, -5.55, 27.91], [-11.75, -3.12, 56.87], [-9.4, -3.59, 55.13], [-10.15, -1.3, 53.1], [-7.78, -1.79, 51.09], [-9.32, -3.65, 49.34], [-10.16, -1.3, 46.23], [-11.69, -3.16, 44.48], [-9.35, -3.64, 42.45], [-10.11, -1.33, 40.42], [-7.77, -1.8, 38.68], [-9.38, -3.62, 35.57], [-10.14, -1.3, 33.82], [-11.61, -3.21, 31.85], [-9.3, -3.7, 29.67], [-10.09, -1.36, 27.98], [-8.66, -5.9, 56.87], [-6.31, -6.38, 55.13], [-7.05, -4.08, 53.1], [-4.69, -4.57, 51.09], [-6.22, -6.44, 49.34], [-7.06, -4.08, 46.23], [-8.59, -5.94, 44.48], [-6.25, -6.42, 42.45], [-7.01, -4.11, 40.42], [-4.68, -4.58, 38.68], [-6.29, -6.4, 35.57], [-7.04, -4.09, 33.82], [-8.59, -5.97, 31.75], [-6.19, -6.39, 29.92], [-6.95, -4.17, 27.99], [-7.88, -1.72, 56.87], [-5.53, -2.2, 55.13], [-11.69, -9.65, 53.1], [-3.92, -0.4, 51.09], [-5.45, -2.26, 49.34], [-11.7, -9.65, 46.23], [-7.82, -1.77, 44.48], [-5.48, -2.24, 42.45], [-11.65, -9.68, 40.42], [-3.9, -0.41, 38.68], [-5.51, -2.22, 35.57], [-11.69, -9.65, 33.82], [-7.77, -1.79, 31.76], [-5.43, -2.32, 29.7], [-11.61, -9.71, 27.95], [-4.79, -4.51, 56.87], [-13.27, -4.98, 55.13], [-3.18, -2.69, 53.1], [-11.65, -3.18, 51.09], [-13.19, -5.04, 49.34], [-3.19, -2.69, 46.23], [-4.72, -4.55, 44.48], [-13.22, -5.03, 42.45], [-3.14, -2.72, 40.42], [-11.64, -3.19, 38.68], [-13.25, -5.01, 35.57], [-3.17, -2.7, 33.82], [-4.64, -4.52, 31.74], [-13.09, -5.03, 29.68], [-3.06, -2.79, 27.92], [-4.02, -0.33, 56.87], [-1.67, -0.81, 55.13], [-7.82, -8.26, 53.1], [-5.46, -8.75, 51.09], [-1.58, -0.87, 49.34], [-7.83, -8.26, 46.23], [-3.95, -0.38, 44.48], [-1.61, -0.85, 42.45], [-7.78, -8.28, 40.42], [-5.45, -8.76, 38.68], [-1.64, -0.83, 35.57], [-7.82, -8.26, 33.82], [-3.92, -0.4, 31.79], [-1.52, -1.05, 29.83], [-7.64, -8.39, 28.32], [-5.56, -8.68, 56.87], [-14.05, -9.16, 55.13], [-3.95, -6.87, 53.1], [-12.43, -7.36, 51.09], [-13.96, -9.22, 49.34], [-3.97, -6.86, 46.23], [-5.49, -8.73, 44.48], [-13.99, -9.2, 42.45], [-3.92, -6.89, 40.42], [-12.41, -7.36, 38.68], [-14.03, -9.18, 35.57], [-3.95, -6.87, 33.82], [-5.46, -8.77, 31.75], [-13.95, -9.26, 29.77], [-3.89, -6.83, 28.12]], "relaxed_positions_A": [[-10.9, -9.23, 7.13], [-9.96, -1.46, 7.22], [-7.56, -9.45, 7.3], [-6.14, -7.11, 7.63], [-7.95, -7.65, 8.3], [-10.74, -2.87, 8.33], [-9.74, -8.82, 8.89], [-8.34, -0.96, 9.0], [-8.78, -5.99, 9.08], [-6.26, -4.33, 9.41], [-9.17, -3.02, 9.46], [-6.17, -1.46, 9.52], [-5.42, -6.39, 9.61], [-7.1, -8.38, 9.95], [-10.83, -9.44, 10.6], [-8.07, -4.56, 10.38], [-9.19, -0.77, 11.1], [-10.72, -2.82, 11.39], [-10.14, -7.66, 11.43], [-7.08, -6.0, 11.6], [-9.73, -4.8, 11.71], [-7.42, -3.14, 11.91], [-8.02, -8.0, 11.98], [-6.47, -0.26, 12.25], [-8.13, -1.36, 12.8], [-10.83, -6.23, 12.8], [-9.81, -2.44, 13.38], [-8.23, -4.42, 13.67], [-8.83, -9.31, 13.7], [-6.44, -7.69, 13.91], [-9.15, -6.45, 14.01], [-6.12, -4.82, 14.23], [-5.52, -9.72, 14.26], [-7.1, -1.96, 14.54], [-10.83, -3.04, 15.12], [-8.13, -7.91, 15.12], [-9.15, -4.11, 15.7], [-10.73, -6.1, 15.98], [-10.13, -1.25, 16.01], [-7.1, -9.37, 16.23], [-9.81, -8.12, 16.32], [-7.42, -6.5, 16.54], [-8.02, -1.65, 16.57], [-6.44, -3.63, 16.85], [-8.13, -4.71, 17.43], [-10.83, -9.58, 17.43], [-9.81, -5.79, 18.01], [-8.23, -7.77, 18.29], [-8.83, -2.92, 18.33], [-6.44, -1.3, 18.54], [-9.15, -0.06, 18.64], [-6.12, -8.18, 18.85], [-5.52, -3.33, 18.88], [-7.1, -5.31, 19.17], [-10.83, -6.39, 19.75], [-8.13, -1.52, 19.75], [-9.17, -7.47, 20.32], [-10.73, -9.48, 20.58], [-10.12, -4.62, 20.66], [-7.03, -2.95, 20.85], [-9.79, -1.76, 20.95], [-7.43, -0.1, 21.11], [-8.0, -4.93, 21.18], [-6.49, -6.95, 21.45], [-8.11, -8.07, 21.94], [-10.78, -3.2, 22.18], [-9.8, -9.09, 22.62], [-8.13, -1.37, 22.91], [-8.85, -6.38, 23.19], [-6.45, -4.75, 23.08], [-8.95, -3.47, 23.11], [-6.09, -1.78, 23.48], [-5.59, -6.8, 23.53], [-6.97, -8.69, 23.62], [-5.27, -0.12, 24.27], [-7.98, -4.85, 24.26], [-8.85, -0.68, 24.91], [-10.39, -8.04, 25.27], [-7.16, -6.24, 25.37], [-8.28, -8.14, 25.24], [-5.48, -9.23, 7.13], [-4.55, -1.46, 7.22], [-12.98, -9.45, 7.3], [-11.56, -7.11, 7.63], [-13.37, -7.65, 8.3], [-5.33, -2.87, 8.33], [-15.15, -8.82, 8.89], [-2.92, -0.96, 9.0], [-3.36, -5.99, 9.08], [-11.68, -4.33, 9.41], [-3.75, -3.02, 9.46], [-11.59, -1.46, 9.52], [-10.84, -6.39, 9.61], [-12.51, -8.38, 9.95], [-5.42, -9.44, 10.6], [-2.65, -4.56, 10.38], [-3.77, -0.77, 11.1], [-5.3, -2.82, 11.39], [-4.73, -7.66, 11.43], [-12.5, -6.0, 11.6], [-4.32, -4.8, 11.71], [-2.0, -3.14, 11.91], [-13.44, -8.0, 11.98], [-1.05, -0.26, 12.25], [-2.71, -1.36, 12.8], [-5.42, -6.23, 12.8], [-4.39, -2.44, 13.38], [-2.81, -4.42, 13.67], [-14.24, -9.31, 13.7], [-11.86, -7.69, 13.91], [-3.73, -6.45, 14.01], [-11.54, -4.82, 14.23], [-10.94, -9.72, 14.26], [-1.68, -1.96, 14.54], [-5.42, -3.04, 15.12], [-13.54, -7.91, 15.12], [-3.73, -4.11, 15.7], [-5.31, -6.1, 15.98], [-4.71, -1.25, 16.01], [-12.52, -9.37, 16.23], [-15.23, -8.12, 16.32], [-12.84, -6.5, 16.54], [-2.61, -1.65, 16.57], [-11.86, -3.63, 16.85], [-2.71, -4.71, 17.43], [-5.42, -9.58, 17.43], [-4.39, -5.79, 18.01], [-13.64, -7.77, 18.29], [-3.41, -2.92, 18.33], [-1.03, -1.3, 18.54], [-3.73, -0.06, 18.64], [-11.54, -8.18, 18.85], [-10.94, -3.33, 18.88], [-12.52, -5.31, 19.17], [-5.42, -6.39, 19.75], [-2.71, -1.52, 19.75], [-14.6, -7.49, 20.3], [-5.31, -9.5, 20.56], [-4.71, -4.6, 20.65], [-12.44, -2.95, 20.85], [-4.37, -1.73, 20.96], [-2.01, -0.09, 21.12], [-13.43, -4.93, 21.17], [-11.9, -6.99, 21.44], [-13.55, -8.06, 21.95], [-5.35, -3.19, 22.17], [-15.21, -9.13, 22.59], [-2.7, -1.35, 22.94], [-14.28, -6.28, 23.01], [-11.88, -4.75, 23.08], [-3.54, -3.42, 23.15], [-11.48, -1.77, 23.49], [-11.06, -6.81, 23.52], [-12.45, -8.71, 23.63], [-10.66, -0.09, 24.27], [-13.46, -4.88, 24.22], [-3.45, -0.61, 24.91], [-4.78, -8.04, 25.22], [-12.67, -6.29, 25.34], [-13.54, -8.33, 25.46], [-12.57, -7.28, 56.85], [-10.22, -7.75, 55.11], [-10.96, -5.46, 53.09], [-8.6, -5.95, 51.07], [-10.13, -7.81, 49.32], [-10.97, -5.46, 46.21], [-12.5, -7.32, 44.46], [-10.16, -7.8, 42.43], [-10.92, -5.49, 40.41], [-8.58, -5.96, 38.66], [-10.2, -7.78, 35.55], [-10.95, -5.46, 33.8], [-12.48, -7.35, 31.78], [-10.14, -7.81, 29.76], [-10.84, -5.58, 27.85], [-11.79, -3.1, 56.85], [-9.44, -3.58, 55.11], [-10.18, -1.29, 53.09], [-7.82, -1.78, 51.07], [-9.36, -3.64, 49.32], [-10.2, -1.28, 46.21], [-11.72, -3.15, 44.46], [-9.39, -3.62, 42.43], [-10.15, -1.31, 40.41], [-7.81, -1.78, 38.66], [-9.42, -3.6, 35.55], [-10.18, -1.29, 33.8], [-11.65, -3.2, 31.83], [-9.35, -3.71, 29.59], [-10.11, -1.35, 27.95], [-8.7, -5.88, 56.85], [-6.35, -6.36, 55.11], [-7.09, -4.07, 53.09], [-4.73, -4.56, 51.07], [-6.26, -6.42, 49.32], [-7.1, -4.07, 46.21], [-8.63, -5.93, 44.46], [-6.29, -6.4, 42.43], [-7.05, -4.09, 40.41], [-4.71, -4.57, 38.66], [-6.33, -6.39, 35.55], [-7.08, -4.07, 33.8], [-8.62, -5.95, 31.76], [-6.22, -6.39, 29.9], [-6.98, -4.18, 27.95], [-7.92, -1.71, 56.85], [-5.57, -2.19, 55.11], [-11.73, -9.64, 53.09], [-3.95, -0.38, 51.07], [-5.49, -2.25, 49.32], [-11.74, -9.63, 46.21], [-7.86, -1.75, 44.46], [-5.52, -2.23, 42.43], [-11.69, -9.66, 40.41], [-3.94, -0.39, 38.66], [-5.55, -2.21, 35.55], [-11.72, -9.64, 33.8], [-7.81, -1.79, 31.74], [-5.5, -2.31, 29.69], [-11.63, -9.7, 27.97], [-4.83, -4.49, 56.85], [-13.31, -4.97, 55.11], [-3.22, -2.68, 53.09], [-11.69, -3.17, 51.07], [-13.23, -5.03, 49.32], [-3.23, -2.67, 46.21], [-4.76, -4.54, 44.46], [-13.26, -5.01, 42.43], [-3.18, -2.7, 40.41], [-11.68, -3.17, 38.66], [-13.29, -4.99, 35.55], [-3.21, -2.68, 33.8], [-4.67, -4.53, 31.75], [-13.16, -5.03, 29.63], [-3.12, -2.77, 27.92], [-4.05, -0.32, 56.85], [-1.7, -0.8, 55.11], [-7.86, -8.24, 53.09], [-5.5, -8.73, 51.07], [-1.62, -0.86, 49.32], [-7.87, -8.24, 46.21], [-3.99, -0.36, 44.46], [-1.65, -0.84, 42.43], [-7.82, -8.27, 40.41], [-5.49, -8.74, 38.66], [-1.68, -0.82, 35.55], [-7.86, -8.25, 33.8], [-3.95, -0.38, 31.78], [-1.55, -1.01, 29.8], [-7.68, -8.37, 28.27], [-5.6, -8.67, 56.85], [-14.09, -9.14, 55.11], [-3.99, -6.85, 53.09], [-12.47, -7.34, 51.07], [-14.0, -9.2, 49.32], [-4.0, -6.85, 46.21], [-5.53, -8.71, 44.46], [-14.03, -9.19, 42.43], [-3.95, -6.88, 40.41], [-12.45, -7.35, 38.66], [-14.06, -9.17, 35.55], [-3.99, -6.86, 33.8], [-5.5, -8.75, 31.76], [-13.98, -9.24, 29.77], [-3.95, -6.85, 28.09]], "largest_force_eV_per_A": 0.019}, "notes_on_the_results": {"warnings": ["YScO₃'s bare levels, and so the dipole, are those of its partly filled plane, and may be far from a real surface's. So may the line-up, where the crystals hardly bond.", "Over the whole zone, and with spin–orbit coupling, HSE06 leaves Sb₂Te₃ next to no gap, so it has no band edges to line up."], "why_null": "Values of hse06_gap_eV, bare_ionisation_energy_eV, bare_electron_affinity_eV, valence_offset_eV, conduction_offset_eV, alignment and other_endings that aren't known to be sound are left out."}, "run_times": ["structure search with the learned potential PET-MAD and D3 (265 atoms): 674 s on 16 vCPUs (AMD EPYC).", "r²SCAN+rVV10 potentials and edges of a bulk crystal in our DFT code, 2 runs (5 to 20 atoms): 5 to 13 s each on 16 vCPUs (AMD EPYC).", "HSE06 band edges of a bulk crystal in our DFT code (20 atoms): 14 s on 60 vCPUs (AMD EPYC).", "HSE06 band edges of a bulk crystal in our DFT code (5 atoms): 10 s on 16 vCPUs (AMD EPYC).", "r²SCAN+rVV10 relaxation of a slab in our DFT code, 6 runs (105 to 265 atoms): 132 to 4,389 s each on 16 vCPUs (AMD EPYC).", "r²SCAN+rVV10 single point of a slab in our DFT code, 5 runs (105 to 265 atoms): 58 to 1,291 s each on 16 vCPUs (AMD EPYC).", "HSE06 band edges of YScO₃, at listed points and over the zone, in our DFT code (20 atoms): 14 s on 16 vCPUs (AMD EPYC).", "HSE06 band edges of Sb₂Te₃, at listed points and over the zone, in our DFT code (5 atoms): 10 s on 16 vCPUs (AMD EPYC).", "HSE06 band edges of Sb₂Te₃ over the zone, without and with spin–orbit coupling, each started from r²SCAN, in our DFT code (5 atoms): 398 s on 16 vCPUs (Intel Xeon)."]}